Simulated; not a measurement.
{"material": "amorphous Ge₃₂Sb₁₃Ga₆Se₄₉", "family": "chalcogenide glasses", "design": {"Ge": 32, "As": 0, "Sb": 13, "Si": 0, "Ga": 6, "chalcogens": {"Se": 100}}, "nominal_atomic_percent": {"Ge": 32, "Sb": 13, "Ga": 6, "Se": 49.0}, "method": "One small cell of this glass, which a learned potential quenched from the melt. r²SCAN-D3 in the DFT code relaxed the atoms without spin, in a cell whose volume the potential had set, and HSE06 was run on the result. A gap lies between a cell's highest filled and lowest empty levels at Γ. The gap without tail states leaves about four orbitals per hundred atoms out of each band. The formation energy is from the elements' crystals, with no correction. The quench is many orders of magnitude faster than any real melt's, and the glass has no hydrogen or pores, so a deposited film may be denser or lighter. This composition may crystallise or unmix when it is really melted. In tests r²SCAN-D3 lowered the potential's resting cells by 20 to 75 meV/atom, so the potential's structures are approximate.", "check_against_measurements": "None of these values has been checked against measurements.", "atoms_in_the_cell": {"Ga": 4, "Ge": 26, "Sb": 10, "Se": 39}, "shows_crystalline_order": false, "formation_energy_ev_per_atom": -0.184, "r2scan_gap_ev": 0.995, "r2scan_gap_without_tail_states_ev": 1.481, "hse06_gap_ev": 1.32, "hse06_gap_without_tail_states_ev": 1.853, "relaxation": {"converged": true, "steps": 16, "energy_change_ev": -2.968, "largest_force_left_ev_per_angstrom": 0.055}, "structure_from_the_learned_potential": {"cubic_cell_side_angstrom": 13.023, "positions_angstrom": {"Ga": [[11.724, 4.26, 3.766], [1.296, 5.402, 10.946], [12.572, 6.835, 8.151], [9.483, 2.151, 1.606]], "Ge": [[6.694, 8.821, 9.351], [2.603, 0.153, 5.242], [12.732, 1.333, 11.289], [6.469, 1.92, 3.159], [5.636, 12.438, 2.22], [11.903, 10.247, 7.093], [6.665, 4.963, 0.609], [9.804, 9.802, 12.5], [4.148, 4.868, 0.262], [2.725, 2.683, 3.331], [3.432, 9.543, 4.232], [7.838, 0.995, 7.092], [12.732, 3.583, 5.954], [1.246, 9.862, 6.017], [5.166, 0.166, 9.853], [9.249, 3.734, 4.637], [8.118, 9.304, 1.236], [4.846, 11.507, 7.897], [4.285, 10.419, 11.892], [1.81, 4.19, 8.786], [3.438, 1.875, 10.348], [12.029, 0.679, 4.06], [7.175, 7.511, 11.374], [9.623, 11.269, 10.509], [2.935, 2.824, 12.582], [1.574, 7.266, 1.231]], "Sb": [[9.533, 7.757, 4.641], [7.052, 9.059, 5.638], [2.013, 6.416, 5.036], [12.052, 11.554, 9.463], [0.655, 9.626, 10.861], [9.008, 0.743, 11.406], [6.164, 4.098, 6.435], [1.26, 11.556, 1.176], [10.511, 10.301, 3.58], [12.371, 9.481, 0.407]], "Se": [[2.125, 3.987, 6.13], [12.53, 1.271, 6.394], [7.029, 1.648, 9.41], [8.686, 3.473, 7.057], [10.6, 0.336, 0.554], [8.865, 1.363, 3.887], [1.718, 7.636, 7.508], [9.524, 7.683, 11.449], [11.891, 4.554, 7.951], [6.869, 5.173, 11.195], [10.727, 8.205, 7.473], [5.282, 7.93, 4.144], [5.609, 1.586, 6.06], [7.175, 2.472, 0.702], [0.83, 11.807, 3.992], [6.972, 4.516, 3.945], [4.183, 3.903, 9.308], [7.944, 11.002, 2.904], [6.064, 8.417, 0.286], [5.969, 12.202, 11.881], [2.876, 9.473, 1.736], [8.05, 10.722, 8.773], [8.823, 7.23, 2.177], [2.21, 11.866, 11.469], [12.486, 6.889, 10.59], [4.382, 9.525, 9.403], [4.641, 11.744, 4.424], [10.238, 11.482, 5.848], [3.284, 1.235, 1.3], [0.616, 3.605, 12.495], [3.026, 6.749, 12.12], [0.256, 2.542, 2.769], [10.736, 2.268, 10.221], [3.073, 5.191, 2.378], [10.402, 4.319, 1.711], [12.607, 6.523, 4.021], [2.348, 11.698, 7.341], [1.316, 1.753, 9.167], [6.827, 7.285, 7.545]]}}, "structure_relaxed_by_dft": {"cubic_cell_side_angstrom": 13.023, "positions_angstrom": {"Ga": [[12.28, 4.306, 3.577], [1.336, 5.367, 10.955], [12.279, 6.804, 8.199], [9.635, 2.213, 1.791]], "Ge": [[6.653, 8.842, 9.27], [2.619, 0.113, 5.06], [12.693, 1.264, 11.278], [6.511, 2.093, 3.112], [5.438, 0.011, 1.909], [11.955, 10.372, 7.15], [6.99, 5.197, 0.576], [9.923, 9.828, 12.357], [4.426, 4.931, 0.182], [2.945, 2.817, 3.376], [3.677, 9.342, 4.053], [7.802, 1.399, 7.319], [12.202, 3.675, 5.976], [1.199, 9.974, 5.883], [5.297, 12.99, 9.76], [8.815, 4.159, 4.797], [8.363, 9.32, 1.178], [4.885, 11.446, 7.691], [4.15, 10.162, 11.853], [1.841, 4.045, 8.82], [3.543, 1.698, 10.284], [11.66, 0.383, 4.422], [7.28, 7.59, 11.298], [9.627, 11.398, 10.499], [3.22, 2.826, 12.518], [1.431, 6.714, 1.324]], "Sb": [[9.572, 7.628, 4.848], [7.167, 9.134, 5.498], [2.243, 6.316, 5.448], [12.109, 11.606, 9.55], [0.677, 9.486, 10.75], [9.073, 0.766, 11.631], [5.344, 3.904, 6.41], [1.232, 11.323, 1.091], [10.574, 9.987, 3.668], [12.374, 9.249, 0.254]], "Se": [[1.724, 3.817, 6.291], [11.924, 1.433, 6.619], [6.97, 1.686, 9.675], [7.845, 3.995, 7.246], [10.802, 0.423, 0.723], [8.736, 1.613, 4.048], [1.553, 7.365, 7.696], [9.62, 7.647, 11.423], [11.302, 4.651, 7.9], [7.014, 5.275, 11.068], [10.597, 8.435, 7.654], [5.748, 7.985, 3.693], [5.495, 1.357, 6.117], [7.357, 2.603, 0.757], [0.672, 11.776, 4.134], [6.43, 4.455, 3.841], [4.246, 3.781, 9.165], [8.225, 10.935, 2.943], [6.287, 8.436, 0.325], [5.789, 12.011, 11.894], [2.688, 9.111, 1.689], [8.002, 10.792, 8.77], [9.458, 7.444, 2.121], [2.135, 11.751, 11.576], [12.473, 6.764, 10.637], [4.352, 9.578, 9.303], [4.506, 11.773, 3.976], [10.3, 11.614, 5.791], [3.256, 1.214, 1.357], [0.889, 3.538, 12.519], [3.242, 6.562, 11.834], [0.603, 2.47, 2.891], [10.707, 2.24, 10.25], [3.28, 5.36, 2.345], [10.539, 4.417, 1.974], [0.172, 6.616, 3.833], [2.355, 11.82, 7.268], [1.344, 1.659, 9.197], [6.657, 7.375, 7.421]]}}, "run_times": ["a learned potential's quench at 0.5 K/ps in LAMMPS, 4 melts to a run, 4 runs (400 atoms): 6,278 to 7,028 s each on 4 vCPUs (AMD EPYC).", "a learned potential's quench of 6 small cells in LAMMPS (82 atoms): 328 s on 4 vCPUs (AMD EPYC).", "r²SCAN-D3 relaxation, 6 runs (77 to 82 atoms): 137 to 348 s each on 16 vCPUs (AMD EPYC, Intel Xeon).", "r²SCAN-D3 single point, 6 runs (77 to 82 atoms): 13 to 20 s each on 16 vCPUs (AMD EPYC).", "HSE06 single point, 6 runs (77 to 82 atoms): 36 to 52 s each on 16 vCPUs (AMD EPYC)."]}